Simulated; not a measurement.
{"title": "S dissolved in Pt, between its sites and at its vacancies", "series": ["Light impurities in Pt, at vacancies", "Light impurities in Pt, between the sites", "S in elemental metals, at vacancies", "S in elemental metals, between the sites"], "method": "Plane-wave PAW DFT in VASP 6.6.1, in a neutral periodic cell of the ideal crystal, of fixed size, with no spin–orbit coupling. The supercells have no spin, though PBEsol tested the guest's main structures for a moment. The learned potentials PET-OMat-S 1.0 and PET-MAD-S 1.6 proposed structures and shaped the optimiser's steps, and give none of the values. r²SCAN relaxed them with quicker settings: a coarse 2×2×2 k-mesh, a smearing of 0.2 eV, a cutoff of 400 eV, and softer PAW datasets, some with fewer semicore shells. Those also gave the guest's force constants, by central differences with the host held still. Its final energies are single points at 500 eV, with the recommended or harder datasets, on a 5×5×5 mesh in the coarse mesh's density (Harris's energy), extrapolated from a smearing of 0.1 eV to none. For those each structure was given any symmetry that it had within 0.1 Å, and stretched to those datasets' lattice, which was relaxed at 800 eV. r²SCAN+rVV10, PBEsol and RPBE gave single points at those structures on the coarse mesh, stretched to each one's own lattice (for r²SCAN+rVV10 only to first order, by the pressure), and take r²SCAN's correction for the mesh and its force constants. Each relaxed its own gases and elements.", "search": "Each potential relaxed the guest from starts all over the crystal and within 2.8 Å of each vacancy, and shook the lowest forms. r²SCAN screened the unlike low ones by single points, and relaxed the likeliest. A lower form can be missed, and the guest meets no other defect or guest. Twenty random cases were searched again, harder and from another seed but with the same potentials. They gave no lower interstitial, and one trap that was 0.04 eV lower. ", "definitions": "A solution energy is that of putting one guest atom in the crystal, in the lowest form found, and is positive where that costs energy. It's static unless it has the zero-point energies, of the guest and the gas alone. At a vacancy the guest may take the empty site or lie beside it, and the removed atom joins the host. A binding energy is that gained when an interstitial guest meets a vacancy that is already there. A solubility is the guests per host atom in equilibrium with 1 bar of each named gas, for an ideal gas and guests that don't meet. Above about −2 it only says how far the guest's activity must fall for the solution to be dilute, and any compound that the guest forms with the host would cap it. Values at a temperature count the guest's own harmonic vibrations and its equivalent places, but not the host's vibrations, expansion, melting or changes of phase, which can be worth a decade or two. A relaxation volume is the defect's swelling of the crystal at a fixed shape: the rise in the cell's pressure times its volume, over the bulk modulus for an even scaling of the perfect crystal. A free crystal's can differ much where the crystal is anisotropic or its atoms shift under pressure, and a small one even in sign. The strain energy is roughly what the even swelling would release, and hasn't been taken off.", "known_errors": "We found no sound measurement for this sort of guest and host, so these values are unchecked. In tests, a still finer mesh moved solution and binding energies by up to 0.07 eV (6%) in eight cases, harder datasets at 600 eV by up to 0.04 eV (1%) in six, and a self-consistent density moved five solution energies by up to 0.03 eV (1%). Seventeen metals' vacancies were within 3% of a second program's. The fine mesh's own correction can be 0.6 eV (20 to 60%), so the other methods, which borrow it, aren't wholly independent. The cell's size wasn't tested. Relaxation volumes come from the coarse mesh, and were up to 12% off for five interstitials, and probably about 20% for copper's vacancy, though one doubtful test gave 50%.", "doubts": ["In tests with spin in another program, r²SCAN gave this crystal moments, alone or around a vacancy, which are probably an error of that functional. These runs leave them out.", "Some of these results are doubtful; see the notes after them."], "host": {"name": "Pt", "structure": "face-centred cubic", "space_group": "Fm-3m (225)", "r²SCAN lattice constants, Å": [3.944, 3.944, 3.944], "r²SCAN bulk modulus, under a uniform stretch with no relaxation, GPa": 271, "supercell": "108 sites, about 12 Å or more from their images"}, "forms": {"as an interstitial": {"solution energy, eV": {"from S₂ gas": {"static": {"r²SCAN": 1.83, "r²SCAN+rVV10": 1.81, "PBEsol": 1.93, "RPBE": 1.95}, "with zero-point energies": {"r²SCAN": 1.9, "r²SCAN+rVV10": 1.87, "PBEsol": 1.99, "RPBE": 2.02}}, "from H₂S, leaving H₂": {"static": {"r²SCAN": 2.65, "r²SCAN+rVV10": 2.62, "PBEsol": 2.9, "RPBE": 2.73}, "with zero-point energies": {"r²SCAN": 2.6, "r²SCAN+rVV10": 2.57, "PBEsol": 2.84, "RPBE": 2.68}}}, "agreement": "r²SCAN, r²SCAN+rVV10, PBEsol and RPBE put the static solution energy from S₂ gas from 1.81 to 1.95 eV, a spread of 8% of r²SCAN's value.", "log₁₀ of the solubility in this form": {"under S₂": {"100 °C": {"r²SCAN": -30.5, "r²SCAN+rVV10": -30.1, "PBEsol": -31.7, "RPBE": -32.1}, "400 °C": {"r²SCAN": -19.1, "r²SCAN+rVV10": -18.9, "PBEsol": -19.8, "RPBE": -20.0}, "800 °C": {"r²SCAN": -13.8, "r²SCAN+rVV10": -13.7, "PBEsol": -14.2, "RPBE": -14.4}}, "under H₂S and H₂": {"100 °C": {"r²SCAN": -38.4, "r²SCAN+rVV10": -38.0, "PBEsol": -41.7, "RPBE": -39.5}, "400 °C": {"r²SCAN": -22.5, "r²SCAN+rVV10": -22.3, "PBEsol": -24.3, "RPBE": -23.1}, "800 °C": {"r²SCAN": -15.0, "r²SCAN+rVV10": -14.8, "PBEsol": -16.1, "RPBE": -15.3}}}, "r²SCAN's lowest form": {"form": "The guest lies 1.71 Å from the nearest site, which is one of Pt.", "guest's nearest atoms' distances, Å": {"Pt": [2.1, 2.1, 2.1, 2.1]}, "guest's Bader charge, e": 0.16, "guest's Bader volume, Å³": 10.6, "quanta of the guest's vibrations, meV": [60, 60, 60], "relaxation volume, Å³": 23.6, "strain energy of the fixed cell, eV": 0.28, "atoms around the guest (x y z from it, Å)": "Pt -1.21 -1.21 1.21; Pt 1.21 -1.21 -1.21; Pt -1.21 1.21 -1.21; Pt 1.21 1.21 1.21; Pt -0.99 -2.98 -0.99; Pt 0.99 -2.98 0.99; Pt -2.98 -0.99 -0.99; Pt -0.99 -0.99 -2.98; Pt 0.99 -0.99 2.98; Pt 2.98 -0.99 0.99; Pt -2.98 0.99 0.99; Pt -0.99 0.99 2.98; Pt 0.99 0.99 -2.98; Pt 2.98 0.99 -0.99; Pt -0.99 2.98 0.99; Pt 0.99 2.98 -0.99"}, "other low forms": [{"static energy over that form, eV": {"r²SCAN": 0.13, "r²SCAN+rVV10": 0.1, "PBEsol": -0.03, "RPBE": 0.08}, "in r²SCAN": {"form": "The guest lies 1.97 Å from the nearest site, which is one of Pt.", "guest's nearest atoms' distances, Å": {"Pt": [2.2, 2.2, 2.2, 2.2, 2.2, 2.2]}, "guest's Bader charge, e": 0.07, "guest's Bader volume, Å³": 9.5, "quanta of the guest's vibrations, meV": [51, 51, 51], "relaxation volume, Å³": 21.1, "strain energy of the fixed cell, eV": 0.23, "atoms around the guest (x y z from it, Å)": "Pt 0.00 -2.20 0.00; Pt -2.20 0.00 0.00; Pt 0.00 0.00 -2.20; Pt 0.00 0.00 2.20; Pt 2.20 0.00 0.00; Pt 0.00 2.20 0.00; Pt -1.99 -1.99 -1.99; Pt -1.99 -1.99 1.99; Pt 1.99 -1.99 -1.99; Pt 1.99 -1.99 1.99; Pt -1.99 1.99 -1.99; Pt -1.99 1.99 1.99; Pt 1.99 1.99 -1.99; Pt 1.99 1.99 1.99"}}]}, "at a vacancy": {"lone vacancy's formation energy, eV": {"r²SCAN": 0.59, "r²SCAN+rVV10": 0.74, "PBEsol": 0.83, "RPBE": 0.54}, "solution energy, with the making of the vacancy, eV": {"from S₂ gas": {"static": {"r²SCAN": 0.52, "r²SCAN+rVV10": 0.41, "PBEsol": 0.27, "RPBE": 0.69}, "with zero-point energies": {"r²SCAN": 0.54, "r²SCAN+rVV10": 0.43, "PBEsol": 0.29, "RPBE": 0.72}}, "from H₂S, leaving H₂": {"static": {"r²SCAN": 1.34, "r²SCAN+rVV10": 1.23, "PBEsol": 1.23, "RPBE": 1.46}, "with zero-point energies": {"r²SCAN": 1.25, "r²SCAN+rVV10": 1.13, "PBEsol": 1.14, "RPBE": 1.38}}}, "binding energy, eV": {"static": {"r²SCAN": 1.9, "r²SCAN+rVV10": 2.13, "PBEsol": 2.5, "RPBE": 1.8}, "with zero-point energies": {"r²SCAN": 1.94, "r²SCAN+rVV10": 2.18, "PBEsol": 2.53, "RPBE": 1.84}}, "agreement": "r²SCAN, r²SCAN+rVV10, PBEsol and RPBE put the static binding energy from 1.80 to 2.50 eV, a spread of 37% of r²SCAN's value.", "log₁₀ of the vacancies per host atom that would trap half of the guests": {"100 °C": {"r²SCAN": -27.2, "r²SCAN+rVV10": -30.3, "PBEsol": -35.2, "RPBE": -25.8}, "400 °C": {"r²SCAN": -15.6, "r²SCAN+rVV10": -17.3, "PBEsol": -20.0, "RPBE": -14.8}, "800 °C": {"r²SCAN": -10.2, "r²SCAN+rVV10": -11.3, "PBEsol": -13.0, "RPBE": -9.7}}, "log₁₀ of the solubility in this form, with vacancies in equilibrium": {"under S₂": {"100 °C": {"r²SCAN": -11.3, "r²SCAN+rVV10": -9.7, "PBEsol": -7.8, "RPBE": -13.6}, "400 °C": {"r²SCAN": -7.9, "r²SCAN+rVV10": -7.1, "PBEsol": -6.0, "RPBE": -9.2}, "800 °C": {"r²SCAN": -6.3, "r²SCAN+rVV10": -5.8, "PBEsol": -5.1, "RPBE": -7.2}}, "under H₂S and H₂": {"100 °C": {"r²SCAN": -19.2, "r²SCAN+rVV10": -17.6, "PBEsol": -17.8, "RPBE": -20.9}, "400 °C": {"r²SCAN": -11.3, "r²SCAN+rVV10": -10.4, "PBEsol": -10.5, "RPBE": -12.3}, "800 °C": {"r²SCAN": -7.5, "r²SCAN+rVV10": -7.0, "PBEsol": -7.0, "RPBE": -8.1}}}, "in r²SCAN": {"form": "The guest lies 0.77 Å from the nearest site, which is one of Pt. Site with no atom of its own within 0.7 Å: Pt (0.8 Å from the guest).", "guest's nearest atoms' distances, Å": {"Pt": [2.34, 2.34, 2.34, 2.34, 2.91, 2.91, 2.91, 2.91]}, "guest's Bader charge, e": -0.01, "guest's Bader volume, Å³": 13.0, "quanta of the guest's vibrations, meV": [27, 27, 35], "relaxation volume, Å³": 3.6, "strain energy of the fixed cell, eV": 0.01, "atoms around the guest (x y z from it, Å)": "Pt 0.00 -1.22 1.99; Pt 0.00 -1.22 -1.99; Pt 1.99 -1.22 0.00; Pt -1.99 -1.22 0.00; Pt 1.98 0.79 1.98; Pt 1.98 0.79 -1.98; Pt -1.98 0.79 1.98; Pt -1.98 0.79 -1.98; Pt 0.00 -3.25 0.00; Pt 0.00 2.71 1.94; Pt 0.00 2.71 -1.94; Pt 1.94 2.71 0.00; Pt -1.94 2.71 0.00"}}}, "notes_on_the_results": {"doubts": ["The fixed cell holds 0.28 eV of strain with the lowest interstitial, and in a larger one its energy would probably be lower by half of that or more."]}, "run_times": ["a perfect crystal, relaxed in r²SCAN in VASP, 3 runs (1 atoms): 50 to 105 s each on 32 vCPUs (AMD EPYC).", "a perfect crystal, relaxed in PBEsol in VASP, 2 runs (1 atoms): 38 to 56 s each on 32 vCPUs (AMD EPYC).", "a perfect crystal, relaxed in RPBE in VASP, 2 runs (1 atoms): 44 to 72 s each on 32 vCPUs (AMD EPYC).", "a perfect crystal, relaxed in r²SCAN+rVV10 in VASP, 2 runs (1 atoms): 81 to 87 s each on 32 vCPUs (AMD EPYC).", "a reference gas, relaxed in r²SCAN in VASP, with its vibrations, 3 runs (2 to 3 atoms): 197 to 384 s each on 16 vCPUs (AMD EPYC).", "a reference gas, relaxed in PBEsol in VASP, with its vibrations, 3 runs (2 to 3 atoms): 159 to 232 s each on 16 vCPUs (AMD EPYC).", "a reference gas, relaxed in RPBE in VASP, with its vibrations, 3 runs (2 to 3 atoms): 90 to 222 s each on 16 vCPUs (AMD EPYC, Intel Xeon).", "a reference gas, relaxed in r²SCAN+rVV10 in VASP, with its vibrations, 3 runs (2 to 3 atoms): 550 to 1,131 s each on 16 vCPUs (AMD EPYC, Intel Xeon).", "single points in r²SCAN and r²SCAN+rVV10 in VASP, with Bader charges by critic2, and r²SCAN's levels on the fine mesh, 6 runs (107 to 109 atoms): 2,286 to 7,466 s each on 32 vCPUs (AMD EPYC, Intel Xeon).", "a PBEsol single point in VASP, on the coarse mesh, 6 runs (107 to 109 atoms): 568 to 1,425 s each on 16 vCPUs (AMD EPYC, Intel Xeon).", "a RPBE single point in VASP, on the coarse mesh, 6 runs (107 to 109 atoms): 695 to 1,001 s each on 16 vCPUs (AMD EPYC).", "a search for forms and paths with the learned potential PET-OMat-S 1.0, which only proposes structures (109 atoms): 384 s on 8 vCPUs (AMD EPYC).", "a search for forms and paths with the learned potential PET-MAD-S 1.6, which only proposes structures (109 atoms): 732 s on 8 vCPUs (AMD EPYC).", "the choice of the next runs, with any further paths from the learned potential PET-OMat-S 1.0, 3 runs: 2 to 4 s each on 4 vCPUs (AMD EPYC).", "a r²SCAN single point in VASP, to screen a proposed structure, 8 runs (107 to 109 atoms): 791 to 4,074 s each on 16 vCPUs (AMD EPYC, Intel Xeon).", "a r²SCAN relaxation in VASP, with the guest's force constants, 5 runs (108 to 109 atoms): 1,652 to 7,682 s each on 32 vCPUs (AMD EPYC, Intel Xeon).", "a r²SCAN search for a saddle in VASP, with the guest's force constants and a descent to its ends (109 atoms): 5,836 s on 32 vCPUs (AMD EPYC).", "PBEsol single points in VASP, with and without spin, 3 runs (108 to 109 atoms): 1,568 to 2,033 s each on 16 vCPUs (AMD EPYC, Intel Xeon).", "a search for single sites' forms with the learned potential PET-MAD-S 1.6, which only proposes structures (107 atoms): 310 s on 4 vCPUs (AMD EPYC).", "a search for single sites' forms with the learned potential PET-OMat-S 1.0, which only proposes structures (107 atoms): 157 s on 4 vCPUs (AMD EPYC).", "a r²SCAN relaxation in VASP (107 atoms): 834 s on 32 vCPUs (Intel Xeon).", "a search for the guest's forms at a vacancy with the learned potential PET-OMat-S 1.0, which only proposes structures (108 atoms): 178 s on 8 vCPUs (AMD EPYC).", "a search for the guest's forms at a vacancy with the learned potential PET-MAD-S 1.6, which only proposes structures (108 atoms): 349 s on 8 vCPUs (AMD EPYC)."]}